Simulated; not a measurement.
{"formula": "Sr4RhBr3", "space_group": "P2/c", "property": "plasma frequency and Fermi velocity", "method": {"name": "r²SCAN+rVV10", "program": "The DFT code and BoltzTraP2 26.3.1", "known_error": "In our tests on 28 metals, its plasma frequencies missed the measured ones by 13% in the median and were mostly too high, most of all in the magnets Fe and FeSn, at 1.7 and 2.6 times the measured."}, "notes": ["BoltzTraP2 interpolated the bands from 832 irreducible k-points. The sums over the Fermi surface are at 300 K, without spin–orbit coupling. The plasma frequency is Drude's, unscreened. All electrons are taken to have one mean free path λ, which isn't calculated. Correlations that make electrons heavier are left out."], "caution": "Some of these results are doubtful; see the notes after them.", "structure": {"cell": {"a": 7.943, "b": 9.281, "c": 7.577, "beta": 108.62}, "sites": [["Sr", "4g", 0.2164, 0.1008, 0.4924], ["Sr", "4g", 0.2232, 0.3383, 0.9628], ["Rh", "2e", 0, 0.8818, 0.25], ["Br", "2e", 0, 0.3967, 0.25], ["Br", "2f", 0.5, 0.1472, 0.25], ["Br", "2f", 0.5, 0.5787, 0.25]], "relaxed_in": "r²SCAN+rVV10", "starting_structure": "a guess, made by putting other elements into a known structure and scaling its cell"}, "values": {"plasma_frequency_eV": 0.73, "rms_fermi_velocity_1e5_m_per_s": 1.97, "resistivity_times_mean_free_path_1e-16_ohm_m2": 196, "lowest_plasma_frequency_eV": 0.55, "highest_plasma_frequency_eV": 0.95, "resistivity_times_mean_free_path_along_best_axis_1e-16_ohm_m2": 129, "resistivity_times_mean_free_path_along_worst_axis_1e-16_ohm_m2": 271}, "ground_state": {"method": "r²SCAN+rVV10", "program": "dft", "energy_above_hull_meV_per_atom": 50, "magnetic_order": "none"}, "notes_on_the_results": {"notes": ["The plasma frequency is 0.95 eV along c, 0.61 along b and 0.55 normal to the bc plane, with a root mean square of 0.73. On their own k-mesh, these sums have 0.17 states per eV and atom at the Fermi level.", "The resistivity times λ is 129 × 10⁻¹⁶ Ω m² at 2° from c, 261 along b and 271 at 2° from the normal to the bc plane, with a harmonic mean of 196.", "In this method it has few carriers, whose number rests on a slight overlap of the bands, so these figures are only rough."]}, "run_times": {"this_property": ["r²SCAN+rVV10 single point with band energies, 7 runs (16 atoms, 90 k-points): from 20 s (bands at 50 k-points) to 96 s (bands at 320 k-points) on 16 vCPUs, summing to 6.3 min.", "BoltzTraP2, band interpolation and Boltzmann transport, 4 runs (16 atoms, 5 bands): from 2 s (50 irreducible k-points) to 4 s (832 irreducible k-points) on 4 vCPUs (Intel Xeon), summing to 10 s.", "Together these used 1.7 vCPU-hours."]}}